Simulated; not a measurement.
{"series": "Wet etching of Si(OH)₃–NHSiH₃ by F⁻", "what_changes": "the number of explicit waters", "about": "These values are gathered from the members' own records, and the series may have further members that aren't given here. A pair of members is compared in the methods that have both. The methods disagree on it if two put it in opposite orders, each by more than any stated margin, and it's otherwise too close to tell if one is within that margin. Signs are counted likewise. A percentage is null where the mean size is within the margin. Agreement between methods doesn't show that they're right.", "quantities": [{"quantity": "the free-energy barrier at 25 °C, in kJ/mol, as the largest rise from the separate reactants, their complex or an intermediate", "methods_and_checks": ["Each cluster is a free molecule, whose name gives the bond that breaks after a dash, or as atoms 1 and 2 of its SMILES, and one step's rate isn't a film's etch rate. The functionals' values are def2-TZVPD single points by PySCF 2.15.1, in SMD water unless another continuum is named, on B3LYP-D4's structures, which a learned potential proposed, and with B3LYP-D4's vibrations. Any CCSD(T) is Psi4 1.11's DLPNO, with MP2's correction to the basis limit and ωB97M-V's solvation. The separate reactants are the cluster alone, and the etchant with its waters, each at 1 mol/L but for water, which is pure. Every method's barrier is along the path whose top is the lowest found by ωB97M-V, though it may start from a minimum beside that path, and every method's highest free energy is on that same path, which needn't be the lowest by the other methods. These calculations missed their check against measurements. ωB97M-V's barriers are 13 kJ/mol (17%) off on average for molecules in water, and order 49 of 53 clearly different pairs rightly, but its differences are about as far off as the measured ones are large. Against films' etch rates it's 27 kJ/mol (30%) off for Si, Ge and their compounds, and 44 (54%) too low for metals' oxides. It orders only 24 of 35 clear pairs of films rightly, and wrongly makes nitride faster than silica in dilute HF, and Ge slower than Si in H₂O₂.", {"for": ["no further water molecules", "1 further water molecule"], "about": "The continuum alone hydrates a small ion too weakly, so with few waters the separate reactants lie too high, by tens of kJ/mol where there are none, and the levels above them are too low. The barrier can still be much higher, with so little water to carry a proton or hydrate the group that leaves."}], "members": [{"member": "no further water molecules", "note": "Associative.", "ωB97M-V": 79.8, "PBE0-D3(BJ)": 70.7, "r²SCAN-D4": 71.0, "LC-ωPBE-D3(BJ)": 86.0, "CCSD(T)": 76.0, "ωB97M-V in C-PCM": 72.5}, {"member": "1 further water molecule", "note": "Associative.", "ωB97M-V": 47.7, "PBE0-D3(BJ)": 52.1, "r²SCAN-D4": 46.4, "LC-ωPBE-D3(BJ)": 50.0, "CCSD(T)": 49.4, "ωB97M-V in C-PCM": 58.2}, {"member": "2 further water molecules", "note": "Associative.", "ωB97M-V": 50.6, "PBE0-D3(BJ)": 54.0, "r²SCAN-D4": 49.4, "LC-ωPBE-D3(BJ)": 55.2, "CCSD(T)": 51.5, "ωB97M-V in C-PCM": 57.4}, {"member": "3 further water molecules", "note": "Associative.", "ωB97M-V": 64.8, "PBE0-D3(BJ)": 60.4, "r²SCAN-D4": 48.3, "LC-ωPBE-D3(BJ)": 68.7, "CCSD(T)": 68.8, "ωB97M-V in C-PCM": 61.1}, {"member": "4 further water molecules", "note": "Associative.", "ωB97M-V": 76.2, "PBE0-D3(BJ)": 70.4, "r²SCAN-D4": 57.6, "LC-ωPBE-D3(BJ)": 80.4, "ωB97M-V in C-PCM": 67.7}, {"member": "6 further water molecules", "note": "Associative.", "ωB97M-V": 66.9, "PBE0-D3(BJ)": 57.0, "r²SCAN-D4": 48.0, "LC-ωPBE-D3(BJ)": 68.7, "ωB97M-V in C-PCM": 54.7}], "agreement": {"margin": 4.0, "all methods": {"on_each_member's_sign": {"agree": 6, "disagree": 0}, "on_each_pair's_order": {"agree": 8, "disagree": 0, "too_close_to_tell": 7}}, "PBE0-D3(BJ) against ωB97M-V": {"on_each_member's_sign": {"agree": 6, "disagree": 0}, "on_each_pair's_order": {"agree": 11, "disagree": 0, "too_close_to_tell": 4}, "mean_difference": -3.57, "mean_absolute_difference_as_percent_of_the_mean_size": 9.6, "mean_absolute_difference_in_changes_between_members_as_percent_of_their_mean_size": 46.1}, "r²SCAN-D4 against ωB97M-V": {"on_each_member's_sign": {"agree": 6, "disagree": 0}, "on_each_pair's_order": {"agree": 8, "disagree": 0, "too_close_to_tell": 7}, "mean_difference": -10.9, "mean_absolute_difference_as_percent_of_the_mean_size": 16.9, "mean_absolute_difference_in_changes_between_members_as_percent_of_their_mean_size": 61.9}, "LC-ωPBE-D3(BJ) against ωB97M-V": {"on_each_member's_sign": {"agree": 6, "disagree": 0}, "on_each_pair's_order": {"agree": 12, "disagree": 0, "too_close_to_tell": 3}, "mean_difference": 3.83, "mean_absolute_difference_as_percent_of_the_mean_size": 6.0, "mean_absolute_difference_in_changes_between_members_as_percent_of_their_mean_size": 12.2}, "ωB97M-V in C-PCM against ωB97M-V": {"on_each_member's_sign": {"agree": 6, "disagree": 0}, "on_each_pair's_order": {"agree": 8, "disagree": 0, "too_close_to_tell": 7}, "mean_difference": -2.4, "mean_absolute_difference_as_percent_of_the_mean_size": 12.7, "mean_absolute_difference_in_changes_between_members_as_percent_of_their_mean_size": 68.1}, "CCSD(T) against ωB97M-V": {"on_each_member's_sign": {"agree": 4, "disagree": 0}, "on_each_pair's_order": {"agree": 5, "disagree": 0, "too_close_to_tell": 1}, "mean_difference": 0.7, "mean_absolute_difference_as_percent_of_the_mean_size": 4.3, "mean_absolute_difference_in_changes_between_members_as_percent_of_their_mean_size": 21.9}}}, {"quantity": "the path's highest free energy above the separate reactants at 25 °C, in kJ/mol", "methods_and_checks": ["Each cluster is a free molecule, whose name gives the bond that breaks after a dash, or as atoms 1 and 2 of its SMILES, and one step's rate isn't a film's etch rate. The functionals' values are def2-TZVPD single points by PySCF 2.15.1, in SMD water unless another continuum is named, on B3LYP-D4's structures, which a learned potential proposed, and with B3LYP-D4's vibrations. Any CCSD(T) is Psi4 1.11's DLPNO, with MP2's correction to the basis limit and ωB97M-V's solvation. The separate reactants are the cluster alone, and the etchant with its waters, each at 1 mol/L but for water, which is pure. Every method's barrier is along the path whose top is the lowest found by ωB97M-V, though it may start from a minimum beside that path, and every method's highest free energy is on that same path, which needn't be the lowest by the other methods. These calculations missed their check against measurements. ωB97M-V's barriers are 13 kJ/mol (17%) off on average for molecules in water, and order 49 of 53 clearly different pairs rightly, but its differences are about as far off as the measured ones are large. Against films' etch rates it's 27 kJ/mol (30%) off for Si, Ge and their compounds, and 44 (54%) too low for metals' oxides. It orders only 24 of 35 clear pairs of films rightly, and wrongly makes nitride faster than silica in dilute HF, and Ge slower than Si in H₂O₂.", {"for": ["no further water molecules", "1 further water molecule"], "about": "The continuum alone hydrates a small ion too weakly, so with few waters the separate reactants lie too high, by tens of kJ/mol where there are none, and the levels above them are too low. The barrier can still be much higher, with so little water to carry a proton or hydrate the group that leaves."}], "members": [{"member": "no further water molecules", "ωB97M-V": 30.9, "PBE0-D3(BJ)": 27.6, "r²SCAN-D4": 15.8, "LC-ωPBE-D3(BJ)": 47.0, "CCSD(T)": 23.9, "ωB97M-V in C-PCM": 29.8}, {"member": "1 further water molecule", "ωB97M-V": 33.9, "PBE0-D3(BJ)": 34.4, "r²SCAN-D4": 23.5, "LC-ωPBE-D3(BJ)": 40.1, "CCSD(T)": 33.7, "ωB97M-V in C-PCM": 41.2}, {"member": "2 further water molecules", "ωB97M-V": 50.2, "PBE0-D3(BJ)": 50.2, "r²SCAN-D4": 40.0, "LC-ωPBE-D3(BJ)": 55.2, "CCSD(T)": 51.5, "ωB97M-V in C-PCM": 51.4}, {"member": "3 further water molecules", "ωB97M-V": 64.8, "PBE0-D3(BJ)": 60.4, "r²SCAN-D4": 48.3, "LC-ωPBE-D3(BJ)": 68.7, "CCSD(T)": 68.8, "ωB97M-V in C-PCM": 61.1}, {"member": "4 further water molecules", "ωB97M-V": 76.2, "PBE0-D3(BJ)": 70.4, "r²SCAN-D4": 57.6, "LC-ωPBE-D3(BJ)": 80.4, "ωB97M-V in C-PCM": 67.7}, {"member": "6 further water molecules", "ωB97M-V": 66.9, "PBE0-D3(BJ)": 57.0, "r²SCAN-D4": 48.0, "LC-ωPBE-D3(BJ)": 68.7, "ωB97M-V in C-PCM": 54.7}], "agreement": {"margin": 4.0, "all methods": {"on_each_member's_sign": {"agree": 6, "disagree": 0}, "on_each_pair's_order": {"agree": 12, "disagree": 1, "too_close_to_tell": 2}}, "PBE0-D3(BJ) against ωB97M-V": {"on_each_member's_sign": {"agree": 6, "disagree": 0}, "on_each_pair's_order": {"agree": 13, "disagree": 0, "too_close_to_tell": 2}, "mean_difference": -3.82, "mean_absolute_difference_as_percent_of_the_mean_size": 7.4, "mean_absolute_difference_in_changes_between_members_as_percent_of_their_mean_size": 20.7}, "r²SCAN-D4 against ωB97M-V": {"on_each_member's_sign": {"agree": 6, "disagree": 0}, "on_each_pair's_order": {"agree": 13, "disagree": 0, "too_close_to_tell": 2}, "mean_difference": -15.0, "mean_absolute_difference_as_percent_of_the_mean_size": 27.8, "mean_absolute_difference_in_changes_between_members_as_percent_of_their_mean_size": 20.4}, "LC-ωPBE-D3(BJ) against ωB97M-V": {"on_each_member's_sign": {"agree": 6, "disagree": 0}, "on_each_pair's_order": {"agree": 13, "disagree": 0, "too_close_to_tell": 2}, "mean_difference": 6.2, "mean_absolute_difference_as_percent_of_the_mean_size": 11.5, "mean_absolute_difference_in_changes_between_members_as_percent_of_their_mean_size": 23.3}, "ωB97M-V in C-PCM against ωB97M-V": {"on_each_member's_sign": {"agree": 6, "disagree": 0}, "on_each_pair's_order": {"agree": 12, "disagree": 0, "too_close_to_tell": 3}, "mean_difference": -2.83, "mean_absolute_difference_as_percent_of_the_mean_size": 10.5, "mean_absolute_difference_in_changes_between_members_as_percent_of_their_mean_size": 38.0}, "CCSD(T) against ωB97M-V": {"on_each_member's_sign": {"agree": 4, "disagree": 0}, "on_each_pair's_order": {"agree": 5, "disagree": 0, "too_close_to_tell": 1}, "mean_difference": -0.475, "mean_absolute_difference_as_percent_of_the_mean_size": 7.0, "mean_absolute_difference_in_changes_between_members_as_percent_of_their_mean_size": 29.2}}}]}